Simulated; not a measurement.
{"formula": "KCmCl4", "space_group": "P-1", "property": "altermagnetism and spin splitting", "method": {"name": "r²SCAN+rVV10", "program": "dft", "known_error": "Its classing of a given order agreed with a second analysis for all 137 antiferromagnets in our tests, so it is as sure as the calculated order and structure."}, "notes": ["These values belong to the calculated collinear order, which may well not be the real one, and another order would have others.", "The values leave out spin–orbit coupling.", "The remaining notes are on the crystal's structure and ground state.", "Nearly all the compounds of Cm from which the hull is built are copies of like elements' compounds, so a missing competing phase is likelier than usual.", "The gap of a halide in r²SCAN+rVV10 is typically 25 to 35% too narrow, by our tests.", "With spin–orbit coupling a gap in r²SCAN+rVV10 is usually too narrow, so it needn't be nearer the real one than the gap without.", "r²SCAN+rVV10 can choose the wrong magnetic order, or give one to a crystal that really has none."], "structure": {"cell": {"a": 6.536, "b": 6.811, "c": 7.601, "alpha": 89.51, "beta": 91, "gamma": 80.83}, "sites": [["K", "2i", 0.2221, 0.2095, 0.0416], ["Cm", "2i", 0.2052, 0.7054, 0.4431], ["Cl", "2i", 0.0758, 0.4968, 0.7277], ["Cl", "2i", 0.0984, 0.9919, 0.6998], ["Cl", "2i", 0.3555, 0.7531, 0.1249], ["Cl", "2i", 0.4144, 0.2995, 0.4047]], "relaxed_in": "r²SCAN+rVV10", "starting_structure": "a guess, made by putting other elements into another crystal's structure, with its cell estimated from like compounds, by learned potentials and a fit to DFT's volumes"}, "values": {"is_altermagnet": false, "largest_spin_moment_within_a_sphere_μB": 6.66}, "ground_state": {"method": "r²SCAN+rVV10", "program": "dft", "energy_above_hull_meV_per_atom": 28, "magnetic_order": "antiferromagnetic"}, "notes_on_the_results": {"notes": ["In the calculated order, spins are opposed in all of the Cm–Cm pairs at 4.27 Å and in all at 4.45 Å. The real crystal's pattern can be another.", "It isn't an altermagnet, since an inversion takes one spin's atoms to the other's, which makes the two spins' bands the same at every k-point. None of the orders that were searched is one."]}}